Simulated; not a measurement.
{"material": "F-43m CdTe(110) on R-3 CaPtF₆(01-12)", "family": "junctions of semiconductors and insulators", "design": {"substrate": "CaPtF6", "film": "CdTe", "fit": 1}, "method": "One abrupt interface between two stoichiometric slabs in vacuum, at 0 K, with the film strained to the substrate. Indices are on the axes of each space group's standard setting. Each crystal was relaxed beforehand in r²SCAN+rVV10 in VASP. The learned potential PET-MAD ranked its faces and endings, and with D3 chose the arrangement, and but for magnetic metals and some other magnets set the film's thinning and inner displacements and each slab's far face, which DFT holds as they are. r²SCAN+rVV10 in our DFT code (PAW, 480 eV, dipole correction) relaxed up to 6 Å on each side of the interface, and the same atoms of each slab alone, for up to three pairs of endings. The values are those of the pair with the highest work of separation less the cost of its two cuts, which is the potential's less what the bare slabs gain in DFT. Band edges are those of the unstrained bulk crystals in HSE06, plus any spin–orbit shift from r²SCAN in VASP, lined up by the atoms' potentials in each slab's middle, and followed to the interface along any field there.", "check_against_measurements": {"summary": "The valence offsets were compared with published measurements on 103 pairs, whatever face was measured, and the conduction offsets on 40, many of them derived from measured gaps. They were 0.91 and 0.93 eV off (root mean square). Half of the valence offsets were within 0.38 eV, but 19 missed by over 1 eV, and the worst by 3.9 eV. Sorted afterwards, those with a face that is said to be made neutral by a partly filled plane, or with a warning of a field, did no better than predicting no change, and those with a gap of over 6 eV were about 1.2 eV off. The work and the dipole are unchecked. About a fifth of the library was added after this comparison: most of its magnets, ordered alloys and semimetals, every crystal of over 24 atoms, and those with Pr, Nd or a noble gas.", "properties": {"valence offset": {"bar": "missed, with a mean error in a change of 0.92 eV, against a bar of 0.35 and 1.76 for predicting no change", "least_change_taken_as_resolved": "0.95 eV"}, "conduction offset": {"bar": "missed, with a mean error in a change of 0.70 eV, against a bar of 0.35 and 1.42 for predicting no change", "least_change_taken_as_resolved": "0.95 eV"}}}, "known_limit": "Our DFT code often warns that a k-mesh, which is shifted off Γ, lacks the crystal's symmetry. For 107 bulk crystals with that warning, the HSE06 gaps were within 0.1 eV of VASP's. Its effect on the slabs is untested.", "warnings": ["Nothing tests how far the two crystals would react in time, or whether this interface could be grown. Other faces, endings or oxygen contents can give very different values."], "substrate": {"formula": "CaPtF6", "space_group": "R-3", "lattice_lengths_A": [5.068, 5.068, 14.946], "face": "(01-12)", "cells_in_the_ending": 1, "outer_planes_before_relaxing": "F, F₂ at 1.1 Å, CaPt at 1.7 Å, F₂ at 2.4 Å", "on_the_relaxed_bare_face": "each element's outermost atom lies at a depth of 0.0 Å for F, 1.7 Å for Pt and 1.8 Å for Ca", "hse06_gap_eV": 4.65, "r2scan_rvv10_gap_without_spin_orbit_coupling_eV": 3.16, "spin_orbit_coupling_included": true, "bare_ionisation_energy_eV": 9.36, "bare_electron_affinity_eV": 4.72}, "film": {"formula": "CdTe", "space_group": "F-43m", "lattice_lengths_A": [6.527, 6.527, 6.527], "face": "(110)", "cells_in_the_ending": 1, "outer_planes_before_relaxing": "CdTe, CdTe at 2.3 Å", "on_the_relaxed_bare_face": "each element's outermost atom lies at a depth of 0.0 Å for Te and 0.8 Å for Cd", "note": "The lattice lengths are the unstrained crystal's, and the bare levels the strained film's.", "hse06_gap_eV": 1.29, "r2scan_rvv10_gap_without_spin_orbit_coupling_eV": 1.17, "spin_orbit_coupling_included": true, "bare_ionisation_energy_eV": 5.41, "bare_electron_affinity_eV": 4.12}, "fit": "4 cells of CdTe(110) on 4 of CaPtF₆(01-12), with [1-1-2] along [20-2-1], in 117.1 Å² and 240 atoms; the film is strained by +1.7% and −4.5% in the plane and +1.3% along its normal", "values": {"valence_offset_eV": 3.73, "conduction_offset_eV": 0.37, "work_of_separation_J_per_m2": 0.18, "shortest_distance_across_A": 2.47, "interface_dipole_eV": -0.22, "alignment": "staggered (type II), with the lower conduction edge in CaPtF₆ and the higher valence edge in CdTe"}, "standard_errors": {}, "definitions": {"valence_offset_eV": "The film's valence edge less the substrate's.", "conduction_offset_eV": "The film's conduction edge less the substrate's.", "work_of_separation_J_per_m2": "The energy to part the interface into two relaxed slabs, with the film still strained.", "shortest_distance_across_A": "The shortest distance between an atom of the substrate and one of the film.", "interface_dipole_eV": "How far joining raises the film's levels against the substrate's, from where a common vacuum level puts them."}, "search": ["the learned potential PET-MAD, with D3's dispersion, relaxed 32 placings, and has a work of separation of 0.45 J/m² for this one", "CaPtF₆ ends, before relaxing and in one cell of its face, in F, F₂ at 1.1 Å, CaPt at 1.7 Å, F₂ at 2.4 Å", "CdTe ends, before relaxing and in one cell of its face, in CdTe, CdTe at 2.3 Å"], "other_endings": [], "bonding": "shortest distance across 2.47 Å (Cd–F, the film's atom first); contacts within 1.17 times their covalent radii and 0.7 Å of both atoms' shortest: Te–Ca 1.7 per nm² at 3.35–3.41 Å", "structure": {"cell_A": [[5.068, 5.777, 0.0], [-10.135, 11.555, 0.0], [0.0, 0.0, 56.0]], "symbols": "F F F Ca Pt F F F F F F Ca Pt F F F F F F Ca Pt F F F F F F Ca Pt F F F F F F Ca Pt F F F F F F Ca Pt F F F F F F Ca Pt F F F F F F Ca Pt F F F F F F Ca Pt F F F F F F Ca Pt F F F F F F Ca Pt F F F F F F Ca Pt F F F F F F Ca Pt F F F F F F Ca Pt F F F F F F Ca Pt F F F F F F Ca Pt F F F F F F Ca Pt F F F F F F Ca Pt F F F F F F Ca Pt F F F F F F Ca Pt F F F Cd Te Cd Te Cd Te Cd Te Cd Te Cd Te Cd Te Cd Te Cd Te Cd Te Cd Te Cd Te Cd Te Cd Te Cd Te Cd Te Cd Te Cd Te Cd Te Cd Te Cd Te Cd Te Cd Te Cd Te Cd Te Cd Te Cd Te Cd Te Cd Te Cd Te Cd Te Cd Te Cd Te Cd Te Cd Te Cd Te Cd Te Cd Te Cd Te Cd Te", "substrate_atoms": 160, "positions_from_the_learned_potential_A": [[-1.6, 6.0, 7.15], [-4.0, 6.59, 8.22], [-3.18, 9.69, 8.17], [-4.93, 8.46, 8.94], [-2.44, 11.38, 8.81], [-1.72, 7.29, 9.46], [-0.89, 10.38, 9.39], [-3.29, 10.96, 10.55], [-4.18, 8.1, 10.97], [-1.55, 8.74, 12.01], [-0.71, 6.08, 12.05], [-2.53, 10.67, 12.67], [-5.07, 7.78, 12.67], [-4.36, 9.48, 13.29], [-3.5, 6.82, 13.33], [-0.86, 7.44, 14.39], [-1.68, 10.33, 14.74], [-4.1, 10.95, 15.8], [-3.24, 8.29, 15.84], [-5.07, 7.11, 16.46], [-2.53, 10.0, 16.46], [-1.83, 5.93, 17.08], [-0.97, 9.04, 17.12], [-3.39, 9.67, 18.17], [-4.21, 6.78, 18.52], [-1.56, 7.4, 19.58], [-0.71, 10.52, 19.62], [-2.53, 9.3, 20.25], [-5.1, 6.44, 20.23], [-4.39, 8.13, 20.89], [-3.51, 11.33, 20.96], [-0.81, 6.02, 21.95], [-1.19, 8.82, 22.17], [-3.47, 9.71, 22.92], [-2.74, 6.91, 23.48], [-4.58, 5.68, 23.43], [-2.1, 8.72, 23.89], [-1.42, 10.5, 24.34], [-0.7, 7.69, 24.8], [-3.16, 8.78, 25.53], [-1.6, 11.77, 7.15], [-4.0, 12.36, 8.22], [-8.25, 9.69, 8.17], [-4.93, 14.24, 8.94], [-7.51, 11.38, 8.81], [-1.72, 13.06, 9.46], [-5.95, 10.38, 9.39], [-8.35, 10.96, 10.55], [-4.18, 13.88, 10.97], [-6.61, 8.74, 12.01], [-0.71, 11.86, 12.05], [-7.6, 10.67, 12.67], [-5.07, 13.55, 12.67], [-4.36, 15.26, 13.29], [-3.5, 12.6, 13.33], [-5.92, 7.44, 14.39], [-6.75, 10.33, 14.74], [-9.17, 10.95, 15.8], [-3.24, 14.07, 15.84], [-5.07, 12.89, 16.46], [-7.6, 10.0, 16.46], [-1.83, 11.7, 17.08], [-6.04, 9.04, 17.12], [-8.46, 9.67, 18.17], [-4.21, 12.55, 18.52], [-1.56, 13.18, 19.58], [-5.78, 10.52, 19.62], [-7.59, 9.35, 20.22], [-5.08, 12.23, 20.22], [-4.31, 13.88, 20.96], [-8.67, 11.22, 21.1], [-1.02, 11.91, 21.89], [-6.95, 9.17, 22.46], [-8.13, 10.14, 24.64], [-2.57, 13.16, 24.27], [-4.12, 11.88, 23.33], [-6.57, 9.0, 24.38], [-5.48, 10.62, 24.56], [-5.1, 7.76, 24.12], [-6.18, 8.86, 26.3], [-6.67, 11.77, 7.15], [-9.07, 12.36, 8.22], [1.88, 3.91, 8.17], [0.14, 2.68, 8.94], [2.62, 5.6, 8.81], [-6.79, 13.06, 9.46], [-5.95, 16.16, 9.39], [1.78, 5.18, 10.55], [0.89, 2.33, 10.97], [-6.61, 14.52, 12.01], [-5.78, 11.86, 12.05], [2.53, 4.89, 12.67], [0.0, 2.0, 12.67], [0.71, 3.7, 13.29], [-8.57, 12.6, 13.33], [-5.92, 13.22, 14.39], [3.39, 4.55, 14.74], [0.97, 5.18, 15.8], [1.83, 2.52, 15.84], [0.0, 1.33, 16.46], [2.53, 4.22, 16.46], [-6.89, 11.7, 17.08], [-6.04, 14.82, 17.12], [1.68, 3.89, 18.17], [0.86, 1.0, 18.52], [-6.63, 13.18, 19.58], [-5.78, 16.29, 19.62], [2.52, 3.56, 20.21], [-0.02, 0.67, 20.24], [0.72, 2.34, 20.93], [1.55, 5.45, 20.92], [-5.91, 11.89, 21.96], [-6.78, 14.93, 22.35], [1.43, 3.95, 24.22], [-7.85, 12.89, 23.84], [-9.53, 11.53, 23.54], [-6.98, 14.57, 24.25], [4.05, 4.69, 24.67], [-5.26, 13.66, 24.29], [-7.14, 14.21, 26.17], [3.46, 6.0, 7.15], [1.07, 6.59, 8.22], [-3.18, 3.91, 8.17], [0.14, 8.46, 8.94], [-2.44, 5.6, 8.81], [3.35, 7.29, 9.46], [-0.89, 4.61, 9.39], [-3.29, 5.18, 10.55], [0.89, 8.1, 10.97], [-1.55, 2.97, 12.01], [4.36, 6.08, 12.05], [-2.53, 4.89, 12.67], [0.0, 7.78, 12.67], [0.71, 9.48, 13.29], [1.56, 6.82, 13.33], [-0.86, 1.67, 14.39], [-1.68, 4.55, 14.74], [-4.1, 5.18, 15.8], [1.83, 8.29, 15.84], [0.0, 7.11, 16.46], [-2.53, 4.22, 16.46], [3.24, 5.93, 17.08], [-0.97, 3.27, 17.12], [-3.39, 3.89, 18.17], [0.86, 6.78, 18.52], [3.5, 7.4, 19.58], [-0.71, 4.74, 19.62], [-2.51, 3.56, 20.2], [0.02, 6.43, 20.23], [0.83, 8.09, 20.85], [-3.63, 5.43, 21.1], [4.17, 6.13, 21.95], [-1.69, 3.22, 22.35], [1.17, 9.38, 23.79], [2.05, 6.75, 23.52], [0.1, 5.73, 23.91], [-2.24, 2.64, 24.13], [-1.55, 4.38, 24.71], [-0.56, 1.72, 24.51], [2.26, 7.83, 25.92], [-7.62, 11.41, 48.02], [-5.69, 9.63, 48.85], [-5.64, 14.24, 46.39], [-9.71, 11.08, 46.24], [-8.09, 11.33, 43.96], [-5.84, 9.62, 43.96], [-4.29, 9.89, 41.62], [-9.64, 11.07, 41.62], [-8.09, 11.33, 39.28], [-5.84, 9.62, 39.28], [-5.55, 14.22, 36.95], [-9.64, 11.07, 36.95], [-8.09, 11.33, 34.61], [-5.84, 9.62, 34.61], [-5.55, 14.22, 32.27], [-9.64, 11.07, 32.27], [-8.17, 11.29, 29.82], [-5.97, 9.51, 29.99], [-5.41, 14.28, 27.68], [-9.53, 11.1, 27.43], [1.25, 4.19, 48.02], [-6.96, 13.96, 48.85], [3.22, 7.01, 46.39], [-0.84, 3.85, 46.24], [0.78, 4.11, 43.96], [-7.11, 13.96, 43.96], [-5.55, 14.22, 41.62], [-0.77, 3.84, 41.62], [0.78, 4.11, 39.28], [-7.11, 13.96, 39.28], [3.31, 7.0, 36.95], [-0.77, 3.84, 36.95], [0.78, 4.11, 34.61], [-7.11, 13.96, 34.61], [3.31, 7.0, 32.27], [-0.77, 3.84, 32.27], [0.92, 4.12, 29.99], [-7.07, 13.88, 29.97], [3.69, 7.24, 27.66], [-0.33, 4.03, 27.55], [-0.02, 8.52, 48.02], [1.91, 6.74, 48.85], [-3.11, 5.57, 46.39], [-2.11, 8.19, 46.24], [-0.49, 8.44, 43.96], [1.76, 6.73, 43.96], [3.31, 7.0, 41.62], [-2.04, 8.18, 41.62], [-0.49, 8.44, 39.28], [1.76, 6.73, 39.28], [-3.02, 5.56, 36.95], [-2.04, 8.18, 36.95], [-0.49, 8.44, 34.61], [1.76, 6.73, 34.61], [-3.02, 5.56, 32.27], [-2.04, 8.18, 32.27], [-0.28, 8.46, 30.07], [1.91, 6.76, 29.88], [-2.4, 5.61, 28.33], [-2.0, 8.28, 27.94], [-1.28, 12.86, 48.02], [-4.42, 5.3, 48.85], [-4.38, 9.9, 46.39], [-3.38, 12.52, 46.24], [-1.75, 12.78, 43.96], [-4.58, 5.29, 43.96], [-3.02, 5.56, 41.62], [-3.31, 12.51, 41.62], [-1.75, 12.78, 39.28], [-4.58, 5.29, 39.28], [-4.29, 9.89, 36.95], [-3.31, 12.51, 36.95], [-1.75, 12.78, 34.61], [-4.58, 5.29, 34.61], [-4.29, 9.89, 32.27], [-3.31, 12.51, 32.27], [-2.02, 12.72, 29.69], [-4.64, 5.37, 29.99], [-4.44, 9.72, 27.57], [-3.45, 12.32, 27.36]], "relaxed_positions_A": [[-1.6, 6.0, 7.15], [-4.0, 6.59, 8.22], [-3.18, 9.69, 8.17], [-4.93, 8.46, 8.94], [-2.44, 11.38, 8.81], [-1.72, 7.29, 9.46], [-0.89, 10.38, 9.39], [-3.29, 10.96, 10.55], [-4.18, 8.1, 10.97], [-1.55, 8.74, 12.01], [-0.71, 6.08, 12.05], [-2.53, 10.67, 12.67], [-5.07, 7.78, 12.67], [-4.36, 9.48, 13.29], [-3.5, 6.82, 13.33], [-0.86, 7.44, 14.39], [-1.68, 10.33, 14.74], [-4.1, 10.95, 15.8], [-3.24, 8.29, 15.84], [-5.07, 7.11, 16.46], [-2.53, 10.0, 16.46], [-1.83, 5.93, 17.08], [-0.97, 9.04, 17.12], [-3.39, 9.67, 18.17], [-4.21, 6.78, 18.52], [-1.56, 7.4, 19.58], [-0.71, 10.52, 19.62], [-2.55, 9.35, 20.26], [-5.08, 6.44, 20.22], [-4.35, 8.12, 20.82], [-3.4, 11.38, 20.75], [-0.76, 6.02, 21.98], [-1.3, 8.77, 22.09], [-3.63, 9.94, 22.74], [-3.08, 7.21, 23.22], [-4.69, 5.81, 23.71], [-2.33, 8.92, 23.74], [-1.55, 10.61, 24.28], [-0.96, 7.8, 24.59], [-3.53, 9.33, 25.2], [-1.6, 11.77, 7.15], [-4.0, 12.36, 8.22], [-8.25, 9.69, 8.17], [-4.93, 14.24, 8.94], [-7.51, 11.38, 8.81], [-1.72, 13.06, 9.46], [-5.95, 10.38, 9.39], [-8.35, 10.96, 10.55], [-4.18, 13.88, 10.97], [-6.61, 8.74, 12.01], [-0.71, 11.86, 12.05], [-7.6, 10.67, 12.67], [-5.07, 13.55, 12.67], [-4.36, 15.26, 13.29], [-3.5, 12.6, 13.33], [-5.92, 7.44, 14.39], [-6.75, 10.33, 14.74], [-9.17, 10.95, 15.8], [-3.24, 14.07, 15.84], [-5.07, 12.89, 16.46], [-7.6, 10.0, 16.46], [-1.83, 11.7, 17.08], [-6.04, 9.04, 17.12], [-8.46, 9.67, 18.17], [-4.21, 12.55, 18.52], [-1.56, 13.18, 19.58], [-5.78, 10.52, 19.62], [-7.58, 9.34, 20.26], [-5.05, 12.23, 20.23], [-4.35, 13.94, 20.84], [-8.58, 11.28, 20.92], [-0.88, 11.87, 21.92], [-6.53, 9.08, 22.2], [-8.63, 9.89, 23.64], [-2.86, 13.02, 23.49], [-4.49, 11.65, 24.01], [-7.05, 8.86, 24.09], [-6.21, 10.5, 24.68], [-5.52, 7.73, 24.49], [-7.57, 8.71, 25.91], [-6.67, 11.77, 7.15], [-9.07, 12.36, 8.22], [1.88, 3.91, 8.17], [0.14, 2.68, 8.94], [2.62, 5.6, 8.81], [-6.79, 13.06, 9.46], [-5.95, 16.16, 9.39], [1.78, 5.18, 10.55], [0.89, 2.33, 10.97], [-6.61, 14.52, 12.01], [-5.78, 11.86, 12.05], [2.53, 4.89, 12.67], [0.0, 2.0, 12.67], [0.71, 3.7, 13.29], [-8.57, 12.6, 13.33], [-5.92, 13.22, 14.39], [3.39, 4.55, 14.74], [0.97, 5.18, 15.8], [1.83, 2.52, 15.84], [0.0, 1.33, 16.46], [2.53, 4.22, 16.46], [-6.89, 11.7, 17.08], [-6.04, 14.82, 17.12], [1.68, 3.89, 18.17], [0.86, 1.0, 18.52], [-6.63, 13.18, 19.58], [-5.78, 16.29, 19.62], [2.55, 3.54, 20.24], [0.0, 0.67, 20.24], [0.72, 2.35, 20.87], [1.57, 5.47, 20.87], [-5.74, 11.92, 22.03], [-6.87, 14.88, 22.34], [1.15, 3.87, 23.96], [-8.0, 12.81, 23.74], [-9.87, 11.67, 23.97], [-7.27, 14.53, 24.22], [3.58, 4.71, 24.68], [-5.56, 13.65, 24.5], [-7.57, 14.19, 26.1], [3.46, 6.0, 7.15], [1.07, 6.59, 8.22], [-3.18, 3.91, 8.17], [0.14, 8.46, 8.94], [-2.44, 5.6, 8.81], [3.35, 7.29, 9.46], [-0.89, 4.61, 9.39], [-3.29, 5.18, 10.55], [0.89, 8.1, 10.97], [-1.55, 2.97, 12.01], [4.36, 6.08, 12.05], [-2.53, 4.89, 12.67], [0.0, 7.78, 12.67], [0.71, 9.48, 13.29], [1.56, 6.82, 13.33], [-0.86, 1.67, 14.39], [-1.68, 4.55, 14.74], [-4.1, 5.18, 15.8], [1.83, 8.29, 15.84], [0.0, 7.11, 16.46], [-2.53, 4.22, 16.46], [3.24, 5.93, 17.08], [-0.97, 3.27, 17.12], [-3.39, 3.89, 18.17], [0.86, 6.78, 18.52], [3.5, 7.4, 19.58], [-0.71, 4.74, 19.62], [-2.51, 3.56, 20.22], [0.01, 6.43, 20.24], [0.81, 8.09, 20.83], [-3.56, 5.46, 20.97], [4.27, 6.12, 21.98], [-1.75, 3.19, 22.3], [0.9, 9.43, 23.44], [1.89, 6.8, 23.52], [-0.05, 5.78, 24.11], [-2.55, 2.78, 24.04], [-2.03, 4.63, 24.48], [-0.91, 1.92, 24.63], [1.76, 8.11, 25.76], [-7.84, 11.34, 47.92], [-5.91, 9.56, 48.75], [-5.87, 14.16, 46.29], [-9.93, 11.0, 46.14], [-8.31, 11.26, 43.86], [-6.06, 9.55, 43.86], [-4.51, 9.82, 41.52], [-9.87, 10.99, 41.52], [-8.31, 11.26, 39.18], [-6.06, 9.55, 39.18], [-5.78, 14.15, 36.85], [-9.87, 10.99, 36.85], [-8.31, 11.26, 34.51], [-6.06, 9.55, 34.51], [-5.78, 14.15, 32.17], [-9.87, 10.99, 32.17], [-8.41, 11.3, 29.73], [-6.26, 9.46, 29.95], [-5.65, 14.24, 27.65], [-9.73, 11.04, 27.26], [1.03, 4.12, 47.92], [-7.18, 13.89, 48.75], [3.0, 6.94, 46.29], [-1.06, 3.78, 46.14], [0.56, 4.04, 43.86], [-7.33, 13.88, 43.86], [-5.78, 14.15, 41.52], [-1.0, 3.77, 41.52], [0.56, 4.04, 39.18], [-7.33, 13.88, 39.18], [3.09, 6.93, 36.85], [-1.0, 3.77, 36.85], [0.56, 4.04, 34.51], [-7.33, 13.88, 34.51], [3.09, 6.93, 32.17], [-1.0, 3.77, 32.17], [0.63, 4.13, 29.88], [-7.34, 13.89, 29.86], [3.55, 7.2, 27.75], [-0.61, 4.0, 27.38], [-0.24, 8.45, 47.92], [1.69, 6.67, 48.75], [-3.33, 5.5, 46.29], [-2.33, 8.12, 46.14], [-0.71, 8.37, 43.86], [1.54, 6.66, 43.86], [3.09, 6.93, 41.52], [-2.26, 8.11, 41.52], [-0.71, 8.37, 39.18], [1.54, 6.66, 39.18], [-3.24, 5.48, 36.85], [-2.26, 8.11, 36.85], [-0.71, 8.37, 34.51], [1.54, 6.66, 34.51], [-3.24, 5.48, 32.17], [-2.26, 8.11, 32.17], [-0.66, 8.34, 29.88], [1.66, 6.75, 29.78], [-2.71, 5.5, 28.3], [-2.1, 8.06, 27.54], [-1.51, 12.78, 47.92], [-4.65, 5.23, 48.75], [-4.6, 9.83, 46.29], [-3.6, 12.45, 46.14], [-1.98, 12.71, 43.86], [-4.8, 5.22, 43.86], [-3.24, 5.48, 41.52], [-3.53, 12.44, 41.52], [-1.98, 12.71, 39.18], [-4.8, 5.22, 39.18], [-4.51, 9.82, 36.85], [-3.53, 12.44, 36.85], [-1.98, 12.71, 34.51], [-4.8, 5.22, 34.51], [-4.51, 9.82, 32.17], [-3.53, 12.44, 32.17], [-2.22, 12.65, 29.63], [-4.92, 5.24, 29.91], [-4.25, 9.65, 28.1], [-3.74, 12.23, 27.29]], "largest_force_eV_per_A": 0.058}, "run_times": ["structure search with the learned potential PET-MAD and D3 (240 atoms): 1,429 s on 16 vCPUs (AMD EPYC).", "r²SCAN+rVV10 potentials and edges of a bulk crystal in our DFT code, 2 runs (2 to 8 atoms): 4 to 10 s each on 16 vCPUs (AMD EPYC, Intel Xeon).", "HSE06 band edges of a bulk crystal in our DFT code, 2 runs (2 to 8 atoms): 7 to 9 s each on 16 vCPUs (AMD EPYC).", "r²SCAN+rVV10 relaxation of a slab in our DFT code, 4 runs (80 to 240 atoms): 54 to 3,707 s each on 16 vCPUs (AMD EPYC, Intel Xeon).", "r²SCAN+rVV10 single point of a slab in our DFT code (240 atoms): 325 s on 60 vCPUs (Intel Xeon).", "r²SCAN+rVV10 single point of a slab in our DFT code, 2 runs (80 to 160 atoms): 118 to 153 s each on 16 vCPUs (AMD EPYC, Intel Xeon)."]}